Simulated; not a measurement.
{"film": "amorphous InGaZnO₄ of low density (5.24 g/cm³)", "defect": "one H in an oxygen vacancy", "series": "Single H atoms in oxygen vacancies in amorphous InGaZnO₄ of low density (5.24 g/cm³), from site to site", "method": "Plane-wave PAW DFT in our DFT code, at the one k-point (¼, ¼, ¼) and at the film's own fixed lattice. r²SCAN found the structures, with the middle of a smooth cutoff at 330 eV in the searches and then at 540 eV. HSE06, DD-PBE0 and HISS are single points at those structures, at 510 eV. DD-PBE0 has 1/ε∞ = 0.307 of exact exchange, by the film's calculated ε∞, and HISS is a double range-separated hybrid. An even number of electrons was relaxed without spin, and then tested for a lower magnetic state in r²SCAN, but in the hybrids only at saddles with a narrow gap. \"HSE06, relaxed\" is no single point, but has each structure converged again in HSE06. At each charge DFT relaxed starting structures about the site, and for a full shell that stayed there a learned potential proposed more. The lowest form at the site was taken, which needn't be the lowest in the cell. Where hops were searched, it then settled, step by step, into any lower minimum that it reaches with its electrons kept, either over less than 0.2 eV or, if that minimum is no hop away, by a way no higher than its lowest hop. Values are for the settled form unless they say otherwise. Only forms with the H on metal were searched, and a hydroxyl beside trapped electrons may lie lower. Further electrons count as the defect's if a metal within 4.2 Å of the H has a good share of them, so their trap may be a new bond beside it. Some starts at −1 moved metals or an O by 1 to 3 Å to make room for one, and how fast such a form arises is unknown. The learned potential followed up only the first round of those starts, and only where that gave a new or lower form. A hop moves an O or H by over 1.5 Å to another site, or changes what an H is bonded to. It keeps any trapped electrons at every minimum and saddle on its way, and in r²SCAN has a barrier back of at least 0.15 eV. Its barrier is r²SCAN's highest saddle over the start, with no zero-point energy or correction for images. Where it has several, those within 0.1 eV of that one were tested too, and some lower ones, as where its prefactor is large. Its rate adds the waiting time over any of them that lengthens the wait by a quarter or more in some method. An untested one may still be the slowest. A rate is along that one way, and counts no time in any minimum but the start. A hop's end may fall further. A single hop may be undone, so these aren't the activation energies of diffusion. Climbing-image nudged elastic bands (NEBs) ran towards the likeliest neighbouring minima. A saddle was sought at each hump, and any that converged was relaxed down both sides, until saddles, or NEBs with no hump, joined the two ends, or a few rounds had run. The lowest hops found are given, with each sort of end in turn. Rates are from harmonic transition-state theory with quantum modes and no thermal expansion, times Skodje and Truhlar's tunnelling factor for a parabolic barrier. A prefactor is one saddle's rate divided by exp(−barrier/kT), so it includes the zero-point energy, which the barrier leaves out. Every method's rate has r²SCAN's prefactor, in which any other mode within 15 cm⁻¹ of zero counts as 15. The modes are the whole cell's, at the lower cutoff. Structures and charges are r²SCAN's. In, Ga and Zn count as bonded to O within 2.65, 2.35 and 2.5 Å, and to H within 2.45, 2.2 and 2.25. A bond to O is broken or made if it passes that by 0.15 Å on both sides. Coordinates are in Å from the O, the vacant site, the H or the middle of two H.", "film's_making": "The film is modelled by 8 cubic, periodic and stoichiometric cells of 168 atoms, with no surface and no hydrogen of their own. A learned potential cooled each from a melt, at 10 K/ps from 1,900 to 700 K, in a swollen box that it then released, which left it less dense, with wider voids. r²SCAN relaxed the cells to zero pressure, though a cube keeps a shear stress of about 1 GPa, and aged them: it put a vacancy (neutral, and +2) or a proton at each O, or a hydride beside each metal atom, relaxed, undid that and relaxed again, and kept any form that was over 0.04 eV lower with no O–O or metal–metal bond. A wider search can still find lower ones. A sputtered or ALD film isn't made so, and its structure may differ.", "known_errors": "At 34 sites r²SCAN's search was repeated with twice the effort and another seed. Of their 50 lowest barriers, 37 stayed within 0.05 eV. The rest moved by a median of 24%, and three several-fold, mostly as the defect began in another form. At the full cutoff and with opposite finite differences, 12 hops' r²SCAN prefactors moved by 0.08 of a decade (root mean square; 20%), but the harmonic approximation itself wasn't tested. Converged again in cells eight times as large, in r²SCAN at the lower cutoff, 61 barriers moved by 0.10 eV (root mean square; 12% of their mean), and most where the defect rearranges the film widely. Nine more had saddles whose filled level lay over r²SCAN's conduction edge or within 0.3 eV of it, and at least four of those ionised. Even with their electrons kept at the defect, the nine fell by 25% on average (17% in HSE06 at those structures), and two by over 75%. At the same structures, 31 r²SCAN barriers differed in VASP by 0.05 eV (root mean square; 6%). Against the RPA at the same structures, 36 barriers of defects with H were on average 12% lower in r²SCAN, and 7 to 8% in HSE06 and DD-PBE0, while HISS's scattered by 12%. For 24 of bare vacancies, the root mean square difference was 5% in HSE06 and DD-PBE0, 10% in r²SCAN and 14% in HISS.", "lab_check": "We found no measured barrier or rate that is known to be this defect's, so these values are unchecked. Models of films' anneals and transistors' drift that were built on like calculations have missed their tests against measurements.", "cell": {"atoms": "In24 Ga24 Zn24 O96", "side_Å": 13.47, "film's_density_g/cm³": 5.24}, "site": "cell 3, site 140 (Ga2Zn), an O that was chosen at random, apart from its cell's others", "charges": [{"charge": "+1", "start": {"vacant_O_site_in_the_perfect_film": {"its_metals_(and_how_many_O_each_has)": "Ga at 1.82 Å (4 O), Ga at 1.89 Å (4 O), Zn at 2.03 Å (4 O)", "Bader_charge_e": -1.3, "electron's_potential_energy_over_the_mean_at_O_eV": -0.06}, "hydrogen_is": "H on metal", "hydrogen": [{"nearest_O_Å": 2.868, "its_metals": "Ga at 1.58 Å (3 O), Zn at 1.97 Å (3 O)", "Bader_charge_e": -0.41}]}, "search": "51 relaxations at neighbouring places, 43 NEBs and 48 saddles", "hops": [{"hop": "H moves among the metals", "saddles_on_the_way": 2, "H_moves_Å": [2.69], "film's_change": {"furthest_move": "O by 2.62 Å", "move_over_0.5_Å": "5 O, 1 Ga, 4 Zn and 2 In", "bonds_broken": "4 In–O, 2 Ga–O and 2 Zn–O", "bonds_made": "3 In–O, 3 Ga–O and 2 Zn–O"}, "saddle": {"its_unstable_mode_moves_most": "O", "hydrogen": [{"nearest_O_Å": 2.413, "its_metals": "Zn at 1.70 Å (3 O), Ga at 1.87 Å (4 O)", "Bader_charge_e": -0.45}], "moving_O's_metals": "Ga at 1.80 Å (4 O), Ga at 1.89 Å (4 O), Zn at 2.01 Å (3 O)", "atoms_within_3.5_Å_of_the_moving_O_xyz": "O 0.00 0.00 0.00; Ga 0.66 -1.67 0.12; Ga -1.60 0.81 0.62; Zn 0.32 1.52 -1.28; H -1.33 1.77 -0.96; O -0.45 1.64 2.02; Zn 1.20 0.54 2.34; O 2.11 -1.22 1.34; O -2.33 -0.78 1.37; O 0.99 -2.25 -1.54; O 0.04 -2.64 1.55; O 1.19 0.71 -2.80; O 1.41 2.88 -0.42; Zn 0.72 -1.07 -3.08", "imaginary_wavenumber_cm⁻¹": 81}, "end": {"hydrogen_is": "H on metal", "hydrogen": [{"nearest_O_Å": 2.902, "its_metals": "Zn at 1.72 Å (3 O), Zn at 1.81 Å (4 O)", "Bader_charge_e": -0.44}]}, "end_over_the_start_eV": {"r²SCAN": 0.21, "HSE06": -0.06, "DD-PBE0": -0.07, "HISS": -0.05, "HSE06, relaxed": -0.09}, "barrier_eV": {"r²SCAN": 0.88, "HSE06": 0.67, "DD-PBE0": 0.63, "HISS": 0.65, "HSE06, relaxed": 0.64}, "barrier's_range_across_methods": {"eV": 0.25, "percent_of_their_mean": 36}, "zero-point_change_eV": 0.02, "rates": {"100 °C": {"prefactor_THz": 2.7, "log10_of_the_rate_per_second": {"r²SCAN": 0.6, "HSE06": 3.4, "DD-PBE0": 3.9, "HISS": 3.7, "HSE06, relaxed": 3.8}, "range_in_decades": 3.4, "H's_rate_over_D's": 1.2}, "250 °C": {"prefactor_THz": 2.9, "log10_of_the_rate_per_second": {"r²SCAN": 4.0, "HSE06": 6.0, "DD-PBE0": 6.4, "HISS": 6.2, "HSE06, relaxed": 6.3}, "range_in_decades": 2.4, "H's_rate_over_D's": 1.1}, "400 °C": {"prefactor_THz": 2.9, "log10_of_the_rate_per_second": {"r²SCAN": 5.9, "HSE06": 7.5, "DD-PBE0": 7.8, "HISS": 7.6, "HSE06, relaxed": 7.7}, "range_in_decades": 1.9, "H's_rate_over_D's": 1.1}}}, {"hop": "H moves among the metals", "saddles_on_the_way": 3, "H_moves_Å": [3.1], "film's_change": {"furthest_move": "O by 2.38 Å", "move_over_0.5_Å": "7 O, 1 Ga, 4 Zn and 3 In", "bonds_broken": "4 In–O, 2 Ga–O and 2 Zn–O", "bonds_made": "3 In–O, 2 Ga–O and 2 Zn–O"}, "saddle": {"its_unstable_mode_moves_most": "H", "hydrogen": [{"nearest_O_Å": 2.426, "its_metals": "Ga at 1.58 Å (3 O)", "Bader_charge_e": -0.4}], "atoms_within_3.5_Å_of_the_moving_H_xyz": "H 0.00 0.00 0.00; Ga 1.18 -0.77 0.71; Ga -0.75 1.53 1.65; O -1.41 -0.06 1.97; O 2.29 0.73 1.27; O 2.42 -1.28 -0.54; Zn 2.20 2.05 -0.31; O 1.19 -1.85 2.21; Zn 1.97 -0.56 -2.37; O 2.60 1.16 -1.91", "imaginary_wavenumber_cm⁻¹": 111}, "end": {"hydrogen_is": "H on metal", "hydrogen": [{"nearest_O_Å": 2.702, "its_metals": "Ga at 1.54 Å (3 O)", "Bader_charge_e": -0.35}]}, "end_over_the_start_eV": {"r²SCAN": 0.62, "HSE06": 0.64, "DD-PBE0": 0.72, "HISS": 0.82}, "barrier_eV": {"r²SCAN": 1.54, "HSE06": 1.59, "DD-PBE0": 1.67, "HISS": 1.8, "HSE06, relaxed": 1.59}, "barrier's_range_across_methods": {"eV": 0.26, "percent_of_their_mean": 16}, "zero-point_change_eV": -0.03, "rates": {"100 °C": {"prefactor_THz": 77.0, "log10_of_the_rate_per_second": {"r²SCAN": -6.9, "HSE06": -7.6, "DD-PBE0": -8.6, "HISS": -10.4, "HSE06, relaxed": -7.6}, "range_in_decades": 3.6, "H's_rate_over_D's": 1.2}, "250 °C": {"prefactor_THz": 71.0, "log10_of_the_rate_per_second": {"r²SCAN": -1.0, "HSE06": -1.5, "DD-PBE0": -2.2, "HISS": -3.5, "HSE06, relaxed": -1.4}, "range_in_decades": 2.5, "H's_rate_over_D's": 1.1}, "400 °C": {"prefactor_THz": 68.0, "log10_of_the_rate_per_second": {"r²SCAN": 2.3, "HSE06": 1.9, "DD-PBE0": 1.4, "HISS": 0.3, "HSE06, relaxed": 1.9}, "range_in_decades": 2.0, "H's_rate_over_D's": 1.1}}, "notes": ["At the end, relaxing in HSE06 led to another structure, with a move of 0.6 Å, so that has no value."]}, {"hop": "from H on metal to a hydroxyl", "saddles_on_the_way": 3, "H_moves_Å": [2.93], "film's_change": {"furthest_move": "Ga by 1.97 Å", "move_over_0.5_Å": "1 Ga, 9 O, 4 In and 2 Zn", "bonds_broken": "3 In–O, 3 Ga–O and 1 Zn–O", "bonds_made": "4 In–O, 3 Ga–O and 1 Zn–O"}, "saddle": {"its_unstable_mode_moves_most": "H", "hydrogen": [{"nearest_O_Å": 1.379, "next_O_Å": 2.61, "between_those_O_Å": 3.02, "nearest_O's_metals": "Zn at 1.98 Å (4 O), Zn at 1.98 Å (3 O), In at 2.16 Å (5 O)", "its_metals": "Zn at 1.82 Å (3 O), Ga at 1.84 Å (3 O)", "Bader_charge_e": 0.04}], "atoms_within_3.5_Å_of_the_moving_H_xyz": "H 0.00 0.00 0.00; O 1.12 0.81 0.03; Zn 1.38 -1.12 -0.39; Ga -1.07 -1.12 0.99; Zn 0.77 1.41 1.88; O 0.14 -0.52 2.56; O -2.56 -0.04 1.31; O 2.11 -2.28 1.00; O 1.81 -1.65 -2.17; O -0.70 2.62 1.83; In 2.16 2.45 -0.91", "imaginary_wavenumber_cm⁻¹": 1335}, "end": {"hydrogen_is": "a hydroxyl", "hydrogen": [{"nearest_O_Å": 0.97, "next_O_Å": 2.58, "between_those_O_Å": 2.96, "nearest_O's_metals": "Zn at 2.07 Å (4 O), Zn at 2.14 Å (3 O), In at 2.23 Å (5 O)", "Bader_charge_e": 0.58}], "trapped_electrons": {"of_the_highest_filled_level": "Ga with 3 O has 25% (and gains 0.72 e), Zn with 3 O has 21% (and gains 0.41 e)", "closest_of_those_metals": "Ga–Zn at 2.41 Å, against 3.25 in the perfect film"}}, "end_over_the_start_eV": {"r²SCAN": 0.24, "HSE06": 0.17, "DD-PBE0": 0.19, "HISS": 0.28}, "barrier_eV": {"r²SCAN": 1.65, "HSE06": 1.7, "DD-PBE0": 1.77, "HISS": 1.94, "HSE06, relaxed": 1.66}, "barrier's_range_across_methods": {"eV": 0.29, "percent_of_their_mean": 16}, "zero-point_change_eV": -0.05, "rates": {"100 °C": {"prefactor_THz": 86.0, "log10_of_the_rate_per_second": {"r²SCAN": -8.4, "HSE06": -9.1, "DD-PBE0": -10.0, "HISS": -12.3, "HSE06, relaxed": -8.5}, "range_in_decades": 3.9, "H's_rate_over_D's": 4.6}, "250 °C": {"prefactor_THz": 24.0, "log10_of_the_rate_per_second": {"r²SCAN": -2.5, "HSE06": -3.0, "DD-PBE0": -3.7, "HISS": -5.3, "HSE06, relaxed": -2.6}, "range_in_decades": 2.8, "H's_rate_over_D's": 2.3}, "400 °C": {"prefactor_THz": 15.0, "log10_of_the_rate_per_second": {"r²SCAN": 0.8, "HSE06": 0.4, "DD-PBE0": -0.1, "HISS": -1.3, "HSE06, relaxed": 0.7}, "range_in_decades": 2.2, "H's_rate_over_D's": 1.9}}, "notes": ["At the end, relaxing in HSE06 led to another structure, with a move of 0.8 Å, so that has no value."]}], "notes": ["The search ended while the defect was still finding lower forms, so few of this one's hops were tried."]}], "note_on_the_runs": "A run of rough relaxations has up to four, with the time of all and the steps of the longest.", "run_times": ["rough r²SCAN relaxations of a search, in our DFT code, 9 runs (168 atoms): 345 to 546 s each on 8 vCPUs (AMD EPYC, Intel Xeon).", "rough r²SCAN bands, with their saddles and descents, in our DFT code, 43 runs (168 atoms): 199 to 2,245 s each on 8 vCPUs (AMD EPYC, AMD EPYC 9755, Intel Xeon).", "rough r²SCAN relaxations of a search, in our DFT code, 8 runs (168 atoms): 843 to 2,403 s each on 4 vCPUs (AMD EPYC 9755, Intel Xeon).", "r²SCAN saddle search and single point, in our DFT code, 3 runs (168 atoms): 340 to 362 s each on 8 vCPUs (AMD EPYC, Intel Xeon).", "single points in HSE06, DD-PBE0, HISS, with the search for lower states, in our DFT code, 4 runs (168 atoms): 42 to 118 s each on one H200.", "HSE06 saddle search and single point, in our DFT code, 2 runs (168 atoms): 31 to 33 s each on one H200.", "r²SCAN relaxation and single point, in our DFT code, 3 runs (168 atoms): 346 to 470 s each on 8 vCPUs (AMD EPYC, Intel Xeon).", "HSE06 relaxation and single point, in our DFT code, 2 runs (168 atoms): 24 to 31 s each on one H200.", "the whole cell's rough r²SCAN force constants, by finite differences, in our DFT code, 3 runs (168 atoms): 177 to 208 s each on one H100.", "the whole cell's rough r²SCAN force constants, by finite differences, in our DFT code, 2 runs (168 atoms): 172 to 215 s each on one H200.", "single points in HSE06, DD-PBE0, HISS, with the search for lower states, in our DFT code, 2 runs (168 atoms): 40 to 41 s each on one H100.", "HSE06 saddle search and single point, in our DFT code (168 atoms): 32 s on one H100.", "HSE06 relaxation and single point, in our DFT code (168 atoms): 23 s on one H100.", "single points in r²SCAN, HSE06, DD-PBE0, HISS, with the search for lower states, in our DFT code, 2 runs (168 atoms): 42 to 45 s each on one H100."]}